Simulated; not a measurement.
{"property": "wetting of a surface by a metal: the energies of its first pseudomorphic layers", "metal": "Ag", "substrate": "Pd(111)", "series": ["Whole layers on Pd(111), by the metal", "Whole layers of Ag, by the substrate"], "slab": "The slab was cut from the bulk crystal, and its lowest 2 atoms are held. Its cell has 8 atoms.", "method": "Plane-wave PAW DFT, with a dipole correction, a 17×17 k-mesh and 0.15 eV of Gaussian smearing, from which the energies are extrapolated to none. r²SCAN+rVV10 (cutoff 450 eV) chose the structures. PBEsol (420 eV), rev-vdW-DF2 (420 eV) and RPBE (420 eV) relaxed those again wherever they give a value, with no wider search. Each of these has its own lattice constant. In the DFT code each final energy had a search for lower electronic states with collinear spins, which doesn't try every magnetic order. There is no spin–orbit, zero-point or thermal term, and no vibrations were calculated. The free atom is in each method's lowest state, which needn't be the real atom's.", "search": "Each layer has one atom in the face's smallest cell. It was relaxed from each deep hollow of the best stack so far. Each method then relaxed the best again from a shifted start with no symmetry, while the other places may be saddles. The buried layer began as the first, with its atom and the substrate's top one swapped. The face's smallest cell allows nothing with a longer period, such as a slightly denser or looser layer, a dislocation, a ripple, or an alloy or antiferromagnetic order within a layer, any of which could lie lower. The clean face is unreconstructed too, which favours wetting where the real one reconstructs.", "definitions": "A layer's energy is the best stack's with it less the best without it, for each atom, over the unstrained bulk metal. If the first is negative, a whole layer is lower than large islands on this bare surface, so the metal wets it in equilibrium. If it's positive, this pseudomorphic layer alone doesn't wet.", "known_errors": "This method missed our own mark against measurements. In r²SCAN+rVV10 the first layer's sign gave the observed growth in 29 of 35 pairs, and wrongly said 'wets' in 1 and 'does not wet' in 5, while guessing that metals alone are wetted gets 29. Most of the latter misses are cobalt's. Real growth needn't be in equilibrium, and no nitride or carbide was among those pairs. On twelve of their own faces, metals' layers, which should be zero, were within 0.04 eV of it (about 1% of their cohesive energies). The smallest cell can hold a layer that isn't stable. Growing a stack layer by layer can miss a lower one. ", "doubts": ["Some of these results are doubtful; see the notes after them."], "layers'_energies_over_the_bulk_metal_eV": {"layer 1": {"r²SCAN+rVV10": -0.28, "PBEsol": -0.29, "rev-vdW-DF2": -0.29, "RPBE": -0.24}, "layer 2": {"r²SCAN+rVV10": 0.01, "PBEsol": 0.02, "rev-vdW-DF2": 0.01, "RPBE": 0.03}, "layer 3": {"r²SCAN+rVV10": 0.07, "PBEsol": 0.07, "rev-vdW-DF2": 0.07, "RPBE": 0.08}}, "agreement_on_the_sign": {"layer 1": "all 4 methods agree", "layer 2": "too close to tell, as a value is within 0.04 eV of zero", "layer 3": "all 4 methods agree"}, "first_layer's_change_of_the_surface_energy_J_per_m2": {"r²SCAN+rVV10": -0.7, "PBEsol": -0.72, "rev-vdW-DF2": -0.69, "RPBE": -0.56}, "first_layer's_binding_against_free_atoms_eV": {"r²SCAN+rVV10": 3.46, "PBEsol": 3.38, "rev-vdW-DF2": 3.05, "RPBE": 2.26}, "first_layer_buried_under_the_substrate's_top_layer_over_lying_on_it_eV": {"r²SCAN+rVV10": 0.12, "PBEsol": 0.15, "rev-vdW-DF2": 0.14, "RPBE": 0.11}, "free_atom's_unpaired_electrons": {"r²SCAN+rVV10": 1.0, "PBEsol": 1.0, "rev-vdW-DF2": 1.0, "RPBE": 1.0}, "bulk_metal_cohesive_energy_eV": {"r²SCAN+rVV10": 3.17, "PBEsol": 3.09, "rev-vdW-DF2": 2.77, "RPBE": 2.02}, "in_r²SCAN+rVV10": {"surface_cell_ang": [[2.751, 0.0], [1.375, 2.382]], "bulk_metal": "fcc, with a = 4.077 Å", "principal_strains_of_the_layers_percent": {"against its own fcc (111)": [-4.6, -4.6]}, "clean_slab": {"work_function_eV": 5.26}, "with 1 layer": {"neighbours_beneath_from_the_first_layer_up": ["3 Pd at 2.82 Å, and straight above Pd at a depth of 6.86 Å"], "top_layer's_other_places_over_this_one_eV": {"3 Pd at 2.82 Å, and straight above Pd at a depth of 4.61 Å": 0.01}, "bader_charges_from_the_first_layer_up_e": [0.05], "Hirshfeld_moments_from_the_first_layer_up_muB": [-0.01], "top_layer's_d_band_centre_within_-10_to_8_eV_of_the_Fermi_level_eV": -4.25, "work_function_eV": 4.68, "atoms_ang": ["Pd 1.376 0.794 2.000", "Pd 2.751 1.588 4.246", "Pd 0.000 0.000 6.487", "Pd 1.375 0.794 8.736", "Pd 2.750 1.588 10.988", "Pd 0.000 0.000 13.237", "Pd 1.375 0.794 15.489", "Pd 2.750 1.589 17.763", "Ag 4.126 2.383 20.093"]}, "with 2 layers": {"neighbours_beneath_from_the_first_layer_up": ["3 Pd at 2.81 Å, and straight above Pd at a depth of 6.84 Å", "3 Ag at 2.92 Å, and straight above Pd at a depth of 7.04 Å"], "top_layer's_other_places_over_this_one_eV": {"3 Ag at 2.92 Å, and straight above Pd at a depth of 4.78 Å": 0.0}, "bader_charges_from_the_first_layer_up_e": [0.08, -0.01], "Hirshfeld_moments_from_the_first_layer_up_muB": [-0.01, -0.01], "top_layer's_d_band_centre_within_-10_to_8_eV_of_the_Fermi_level_eV": -4.61, "work_function_eV": 4.64, "atoms_ang": ["Pd 1.376 0.794 2.000", "Pd 2.751 1.588 4.246", "Pd 0.001 0.001 6.486", "Pd 1.377 0.796 8.735", "Pd 2.753 1.592 10.985", "Pd 0.002 0.004 13.234", "Pd 1.378 0.799 15.489", "Pd 2.754 1.594 17.757", "Ag 4.130 2.388 20.078", "Ag 5.505 3.183 22.529"]}, "with 3 layers": {"neighbours_beneath_from_the_first_layer_up": ["3 Pd at 2.82 Å, and straight above Pd at a depth of 6.85 Å", "3 Ag at 2.90 Å, and straight above Pd at a depth of 7.02 Å", "3 Ag at 2.92 Å, and straight above Pd at a depth of 7.20 Å"], "top_layer's_other_places_over_this_one_eV": {"3 Ag at 2.92 Å, and straight above Ag at a depth of 4.88 Å": 0.0}, "bader_charges_from_the_first_layer_up_e": [0.06, 0.02, -0.02], "Hirshfeld_moments_from_the_first_layer_up_muB": [0.0, 0.0, 0.0], "top_layer's_d_band_centre_within_-10_to_8_eV_of_the_Fermi_level_eV": -4.5, "work_function_eV": 4.69, "atoms_ang": ["Pd 1.376 0.794 2.000", "Pd 2.751 1.588 4.246", "Pd 0.000 0.000 6.486", "Pd 1.375 0.793 8.736", "Pd 2.750 1.586 10.986", "Pd -0.002 -0.003 13.235", "Pd 1.373 0.790 15.489", "Pd 2.748 1.583 17.756", "Ag 4.123 2.376 20.085", "Ag 5.498 3.170 22.509", "Ag 6.874 3.963 24.956"]}, "with the buried layer": {"top_atoms_ang": ["Pd 0.000 0.000 13.237", "Pd 1.376 0.794 15.502", "Ag 2.752 1.588 17.845", "Pd 4.127 2.382 20.168"]}}, "notes_on_the_results": {"doubts": ["The program questioned the state or energy of the stack of 1 in RPBE (unconfirmed_state), the stack of 2 in r²SCAN+rVV10 (unconfirmed_state), the stack of 2 in RPBE (unconfirmed_state) and the stack of 3 in r²SCAN+rVV10 (unconfirmed_state).", "The clean slab is magnetic in r²SCAN+rVV10 and RPBE, which may be an artefact, and the energies there include whatever of that magnetism the metal quenches."]}, "run_times": ["r²SCAN+rVV10 relaxation of a bulk metal in the DFT code, 2 runs (1 atoms): 8 to 9 s each on 8 vCPUs (AMD EPYC).", "r²SCAN+rVV10 relaxation of a clean slab (8 atoms): 162 s on 16 vCPUs (AMD EPYC).", "r²SCAN+rVV10 relaxation of whole layers, with the search for lower states, in the DFT code, 8 runs (9 to 11 atoms): 377 to 709 s each on 8 vCPUs (AMD EPYC).", "r²SCAN+rVV10 relaxation of whole layers from a shifted start, with no symmetry, in the DFT code, 4 runs (9 to 11 atoms): 105 to 283 s each on 8 vCPUs (AMD EPYC).", "PBEsol relaxation of a bulk metal in the DFT code, 2 runs (1 atoms): 7 to 8 s each on 8 vCPUs (AMD EPYC).", "PBEsol relaxation of a clean slab (8 atoms): 14 s on 16 vCPUs (AMD EPYC).", "PBEsol relaxation of whole layers, with the search for lower states, in the DFT code, 4 runs (9 to 11 atoms): 167 to 244 s each on 8 vCPUs (AMD EPYC).", "PBEsol relaxation of whole layers from a shifted start, with no symmetry, in the DFT code, 4 runs (9 to 11 atoms): 55 to 88 s each on 8 vCPUs (AMD EPYC).", "rev-vdW-DF2 relaxation of a bulk metal in the DFT code, 2 runs (1 atoms): 6 to 9 s each on 8 vCPUs (AMD EPYC).", "rev-vdW-DF2 relaxation of a clean slab (8 atoms): 10 s on 16 vCPUs (AMD EPYC).", "rev-vdW-DF2 relaxation of whole layers, with the search for lower states, in the DFT code, 4 runs (9 to 11 atoms): 312 to 500 s each on 8 vCPUs (AMD EPYC).", "rev-vdW-DF2 relaxation of whole layers from a shifted start, with no symmetry, in the DFT code, 4 runs (9 to 11 atoms): 217 to 329 s each on 8 vCPUs (AMD EPYC, Intel Xeon).", "RPBE relaxation of a bulk metal in the DFT code, 2 runs (1 atoms): 8 to 12 s each on 8 vCPUs (AMD EPYC).", "RPBE relaxation of a clean slab (8 atoms): 8 s on 16 vCPUs (AMD EPYC).", "RPBE relaxation of whole layers, with the search for lower states, in the DFT code, 4 runs (9 to 11 atoms): 237 to 306 s each on 8 vCPUs (AMD EPYC).", "RPBE relaxation of whole layers from a shifted start, with no symmetry, in the DFT code, 4 runs (9 to 11 atoms): 89 to 114 s each on 8 vCPUs (AMD EPYC).", "r²SCAN+rVV10 single point of a clean slab, with the search for lower states, in the DFT code (8 atoms): 124 s on 16 vCPUs (AMD EPYC).", "r²SCAN+rVV10 states of a free atom in the DFT code (1 atoms): 28 s on 8 vCPUs (AMD EPYC).", "PBEsol single point of a clean slab, with the search for lower states, in the DFT code (8 atoms): 56 s on 16 vCPUs (AMD EPYC).", "PBEsol states of a free atom in the DFT code (1 atoms): 9 s on 8 vCPUs (AMD EPYC).", "rev-vdW-DF2 single point of a clean slab, with the search for lower states, in the DFT code (8 atoms): 54 s on 16 vCPUs (AMD EPYC).", "rev-vdW-DF2 states of a free atom in the DFT code (1 atoms): 23 s on 8 vCPUs (AMD EPYC).", "RPBE single point of a clean slab, with the search for lower states, in the DFT code (8 atoms): 65 s on 16 vCPUs (AMD EPYC).", "RPBE states of a free atom in the DFT code (1 atoms): 10 s on 8 vCPUs (AMD EPYC)."]}